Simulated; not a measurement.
{"series": "Diffusion of Pt in place of Co, with one Co vacancy, along grain boundaries of CoAl (CsCl type)", "what_changes": "the boundary", "about": "These values are gathered from the members' own records, and the series may have further members that aren't given here. A pair of members is compared in the methods that have both. The methods disagree on it if two put it in opposite orders, each by more than any stated margin, and it's otherwise too close to tell if one is within that margin. Signs are counted likewise. A percentage is null where the mean size is within the margin. Agreement between methods doesn't show that they're right.", "quantities": [{"quantity": "migration barrier in the easiest direction, in eV", "methods_and_checks": ["Each migration barrier counts from the lowest state in its own cell, so a boundary that binds the mover can have a higher one than the crystal and still carry more. A migration barrier leaves out the cost of forming the defect. Antisites weren't sought beside a guest, while one of the host's own defects stands for any small group that was found with that atom less or more. Too few measurements could be compared to pass or fail our migration barriers in conducting compounds. The mean error of r²SCAN was 1.56 eV for 3 loosely measured activation energies of guests in films of TiN (205% of their size, with all of ours too high). Such measurements disagree widely, and a film may have open gaps between its grains."], "members": [{"member": "Σ3 (112)[1-10] symmetric tilt boundary"}, {"member": "Σ5 (310)[001] symmetric tilt boundary"}]}, {"quantity": "segregation energy of the lowest state, in eV (negative where it's bound)", "methods_and_checks": ["Each migration barrier counts from the lowest state in its own cell, so a boundary that binds the mover can have a higher one than the crystal and still carry more. A migration barrier leaves out the cost of forming the defect. Antisites weren't sought beside a guest, while one of the host's own defects stands for any small group that was found with that atom less or more. Too few measurements could be compared to pass or fail our migration barriers in conducting compounds. The mean error of r²SCAN was 1.56 eV for 3 loosely measured activation energies of guests in films of TiN (205% of their size, with all of ours too high). Such measurements disagree widely, and a film may have open gaps between its grains. "], "members": [{"member": "Σ3 (112)[1-10] symmetric tilt boundary"}, {"member": "Σ5 (310)[001] symmetric tilt boundary"}]}, {"quantity": "migration barrier in the easiest direction less the perfect crystal's, in eV", "methods_and_checks": ["Each migration barrier counts from the lowest state in its own cell, so a boundary that binds the mover can have a higher one than the crystal and still carry more. A migration barrier leaves out the cost of forming the defect. Antisites weren't sought beside a guest, while one of the host's own defects stands for any small group that was found with that atom less or more. Too few measurements could be compared to pass or fail our migration barriers in conducting compounds. The mean error of r²SCAN was 1.56 eV for 3 loosely measured activation energies of guests in films of TiN (205% of their size, with all of ours too high). Such measurements disagree widely, and a film may have open gaps between its grains."], "members": [{"member": "Σ3 (112)[1-10] symmetric tilt boundary"}, {"member": "Σ5 (310)[001] symmetric tilt boundary"}]}, {"quantity": "activation energy of that mover's dilute flux in the easiest direction less the perfect crystal's, in eV (with the segregation energy counted)", "methods_and_checks": ["Each migration barrier counts from the lowest state in its own cell, so a boundary that binds the mover can have a higher one than the crystal and still carry more. A migration barrier leaves out the cost of forming the defect. Antisites weren't sought beside a guest, while one of the host's own defects stands for any small group that was found with that atom less or more. Too few measurements could be compared to pass or fail our migration barriers in conducting compounds. The mean error of r²SCAN was 1.56 eV for 3 loosely measured activation energies of guests in films of TiN (205% of their size, with all of ours too high). Such measurements disagree widely, and a film may have open gaps between its grains. "], "members": [{"member": "Σ3 (112)[1-10] symmetric tilt boundary"}, {"member": "Σ5 (310)[001] symmetric tilt boundary"}]}]}